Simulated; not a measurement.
{"title": "Ordered monolayers of R–OH (R = phenyl) on bare Au(111)", "method": "Plane-wave PAW DFT in VASP 6.6.1, at 0 K with no vibrations. rev-vdW-DF2 relaxed the structures, and r²SCAN+rVV10, optB88-vdW and BEEF-vdW are single points on those. The three vdW-DFs use VASP's recommended PAW datasets at 500 eV, and r²SCAN+rVV10 harder ones at 600 eV. The single points have real-space projectors, a dipole correction and on a metal a finer mesh of k-points than the relaxations. Smearing is Gaussian, of 0.15 eV on a metal and otherwise 0.03, and energies are extrapolated to none. At each density, rigid molecules with extended chains were packed from random starts, the learned potential PET-MAD-S with D3 relaxed and varied the best of those, and DFT relaxed the lowest few. The free molecule is the lowest of up to four conformers, with its chain extended.", "known_errors": "This kind of calculation missed our marks against measured monolayers, each of which was compared at its measured density, or else at the one with the lowest energy per molecule. For 33 layers the change of work function was off by 0.5 to 0.6 eV (69 to 87%, by the functional), mostly too negative, which is about as poor as guessing one value. Only 8 of those were measured from a clean face, and there rev-vdW-DF2 was off by 0.4 eV (56%). The tilts of 22 were off by 23° (109%), mostly too large. The thicknesses of 13 were off by 18%, and the densities of 18 by 19%, both mostly too small. The energies are unchecked. A second, harder search of 55 random layers found a packing over 0.1 eV lower for 3 of them, by up to 0.3 eV (16%). It moved their changes of work function, which depend strongly on the packing, by about 0.14 eV (12%) on average, and by up to 1.6 eV. Finer k-points moved 16 layers' energies by at most 0.02 eV (0.3% on average). The layer is a perfect crystal with at most three molecules in its cell, on a flat face. So small a cell can space the heads unevenly, which overstates a layer's crowding. A real layer has disordered chains, domains and pinholes, and may rebuild the face, as thiolates do on Cu, Ag and Au by binding adatoms. The search started from the stated form of the head, with acidic protons free to move, so another form may be lower. No barrier to forming the layer, or to its falling apart, was calculated. The energies leave out the entropy that a gas loses on binding, and any solvent, so they don't by themselves say which density forms. ", "face": {"name": "bare Au(111)", "made": "The slab was cut from the bulk crystal, with 4 atomic layers. The lowest 2 are held at the bulk's places. It keeps the lattice constants of r²SCAN+rVV10, and was relaxed again in each layer's own cell.", "caveat": "The slab lacks the real face's herringbone reconstruction."}, "molecule": {"formula": "C₆H₆O", "smiles": "Oc1ccccc1", "R": "phenyl"}, "equation": "R–OH → RO* + ½ H₂", "notation": "* marks what is on the face, and a negative energy is downhill from the clean face and the gas. A tilt is from the face's normal, and the thickness runs from the clean face's highest atom to each molecule's highest, both other than H, and is averaged over the cell's molecules. The change of work function is that of the vacuum level over the face, against that under the slab.", "layers": [{"molecules_per_nm²": 4.58, "area_per_molecule_Å²": 21.8, "molecules_in_the_cell": 2, "k_points": "5×8", "energy_of_the_equation_per_molecule_eV": {"rev-vdW-DF2": 0.45, "r²SCAN+rVV10": 0.38, "optB88-vdW": 0.28, "BEEF-vdW": 0.78}, "energy_per_area_in_rev-vdW-DF2_eV_per_nm²": 2.1, "change_of_work_function_eV": {"rev-vdW-DF2": -0.66, "r²SCAN+rVV10": -0.47, "optB88-vdW": -0.58, "BEEF-vdW": -0.41}, "work_function_of_the_clean_slab_eV": {"rev-vdW-DF2": 5.48, "r²SCAN+rVV10": 5.29, "optB88-vdW": 5.48, "BEEF-vdW": 5.38}, "tilt_of_each_tail_degrees": [18, 16], "thickness_Å": 5.6, "each_molecule's_bonds_to_the_face_Å": ["O–Au 2.31, O–Au 2.39", "O–Au 2.31, O–Au 2.35"], "packings_relaxed_with_the_potential": 61, "DFT's_other_packings_above_it_eV_per_molecule": [0.0, 0.07]}, {"molecules_per_nm²": 3.92, "area_per_molecule_Å²": 25.5, "molecules_in_the_cell": 2, "k_points": "4×9", "energy_of_the_equation_per_molecule_eV": {"rev-vdW-DF2": 0.42, "r²SCAN+rVV10": 0.37, "optB88-vdW": 0.26, "BEEF-vdW": 0.81}, "energy_per_area_in_rev-vdW-DF2_eV_per_nm²": 1.6, "change_of_work_function_eV": {"rev-vdW-DF2": -0.64, "r²SCAN+rVV10": -0.46, "optB88-vdW": -0.58, "BEEF-vdW": -0.4}, "work_function_of_the_clean_slab_eV": {"rev-vdW-DF2": 5.49, "r²SCAN+rVV10": 5.3, "optB88-vdW": 5.5, "BEEF-vdW": 5.39}, "tilt_of_each_tail_degrees": [37, 63], "thickness_Å": 4.8, "each_molecule's_bonds_to_the_face_Å": ["O–Au 2.22", "O–Au 2.25, C–Au 2.44"], "packings_relaxed_with_the_potential": 54, "DFT's_other_packings_above_it_eV_per_molecule": [0.0, 0.1]}, {"molecules_per_nm²": 3.43, "area_per_molecule_Å²": 29.1, "molecules_in_the_cell": 1, "k_points": "8×8", "energy_of_the_equation_per_molecule_eV": {"rev-vdW-DF2": 0.41, "r²SCAN+rVV10": 0.28, "optB88-vdW": 0.29, "BEEF-vdW": 0.98}, "energy_per_area_in_rev-vdW-DF2_eV_per_nm²": 1.4, "change_of_work_function_eV": {"rev-vdW-DF2": -0.5, "r²SCAN+rVV10": -0.34, "optB88-vdW": -0.47, "BEEF-vdW": -0.28}, "work_function_of_the_clean_slab_eV": {"rev-vdW-DF2": 5.47, "r²SCAN+rVV10": 5.28, "optB88-vdW": 5.49, "BEEF-vdW": 5.37}, "tilt_of_each_tail_degrees": [58], "thickness_Å": 4.0, "each_molecule's_bonds_to_the_face_Å": ["O–Au 2.32"], "packings_relaxed_with_the_potential": 51, "DFT's_other_packings_above_it_eV_per_molecule": [0.01, 0.02]}], "between_the_densities": {"molecules_per_nm²_with_the_lowest_energy_per_molecule": {"rev-vdW-DF2": 3.43, "r²SCAN+rVV10": 3.43, "optB88-vdW": 3.92, "BEEF-vdW": 4.58}, "one_density_is_within_0.05_eV_of_the_lowest_in_every_method": false, "energy_of_each_added_molecule_eV": {"from 3.43 to 3.92 per nm²": {"rev-vdW-DF2": 0.4, "r²SCAN+rVV10": 1.0, "optB88-vdW": 0.0, "BEEF-vdW": -0.4}, "from 3.92 to 4.58 per nm²": {"rev-vdW-DF2": 0.7, "r²SCAN+rVV10": 0.5, "optB88-vdW": 0.4, "BEEF-vdW": 0.6}}, "note": "An added molecule's energy is a small difference between two layers, which magnifies their errors several times."}, "structure_of_one_layer": {"molecules_per_nm²": 4.58, "cell_Å": [[-4.349, 7.533, 0.0], [-4.349, -2.511, 0.0], [0.0, 0.0, 30.0]], "atoms_Å": ["Au -1.45 -0.84 1.00 held", "Au -4.35 5.86 3.37 held", "Au -2.91 5.05 5.76", "Au -5.78 1.72 8.06", "Au -4.35 4.18 1.00 held", "Au -2.90 3.35 3.37 held", "Au -1.44 2.52 5.73", "Au -4.25 -0.67 8.18", "Au -7.25 4.18 1.00 held", "Au -5.80 3.35 3.37 held", "Au -4.33 2.54 5.75", "Au -2.95 1.82 8.15", "Au -2.90 1.67 1.00 held", "Au -1.45 0.84 3.37 held", "Au 0.02 0.02 5.77", "Au -7.34 4.33 8.17", "Au -5.80 1.67 1.00 held", "Au -4.35 0.84 3.37 held", "Au -2.91 0.02 5.76", "Au -1.45 -0.81 8.08", "Au -4.35 -0.84 1.00 held", "Au -2.90 -1.67 3.37 held", "Au -5.79 5.03 5.75", "Au -4.25 4.32 8.17", "O -1.37 1.26 9.86", "C -1.48 1.71 11.13", "C -1.99 0.84 12.11", "C -2.11 1.27 13.43", "C -1.72 2.56 13.79", "C -1.21 3.43 12.82", "C -1.08 3.01 11.50", "H -2.29 -0.17 11.81", "H -2.52 0.58 14.18", "H -1.82 2.89 14.83", "H -0.90 4.44 13.10", "H -0.67 3.69 10.74", "O -1.48 6.35 9.85", "C -1.54 6.80 11.12", "C -2.78 7.18 11.69", "C -2.84 7.55 13.03", "C -1.68 7.56 13.81", "C -0.45 7.21 13.24", "C -0.37 6.84 11.90", "H -3.68 7.16 11.06", "H -3.80 7.83 13.46", "H -1.73 7.86 14.86", "H 0.46 7.23 13.84", "H 0.58 6.56 11.45"]}, "run_times": ["rev-vdW-DF2 relaxation of a molecule in VASP, with the learned potential PET-MAD-S choosing the steps (13 atoms): 161 s on 32 vCPUs (AMD EPYC).", "single points of a molecule in VASP, in rev-vdW-DF2, optB88-vdW, BEEF-vdW (13 atoms): 359 s on 32 vCPUs (AMD EPYC).", "single points of a molecule in VASP, in r²SCAN+rVV10 (13 atoms): 249 s on 32 vCPUs (AMD EPYC).", "rev-vdW-DF2 relaxation of a molecule in VASP, with the learned potential PET-MAD-S choosing the steps (2 atoms): 160 s on 8 vCPUs (AMD EPYC).", "single points of a molecule in VASP, in rev-vdW-DF2, optB88-vdW, BEEF-vdW (2 atoms): 206 s on 8 vCPUs (AMD EPYC).", "single points of a molecule in VASP, in r²SCAN+rVV10 (2 atoms): 183 s on 8 vCPUs (AMD EPYC).", "search over packings with the learned potential PET-MAD-S and D3, 2 runs (48 to 52 atoms): 188 to 260 s each on 32 vCPUs (AMD EPYC).", "rev-vdW-DF2 relaxation in VASP, with the learned potential PET-MAD-S choosing the steps, 15 runs (16 to 48 atoms): 396 to 2,710 s each on 16 vCPUs (AMD EPYC, Intel Xeon).", "single points in VASP, in rev-vdW-DF2, optB88-vdW, BEEF-vdW, 10 runs (16 to 48 atoms): 777 to 3,706 s each on 16 vCPUs (AMD EPYC, Intel Xeon).", "single points in VASP, in r²SCAN+rVV10, 6 runs (16 to 52 atoms): 1,016 to 3,556 s each on 32 vCPUs (AMD EPYC).", "single points in VASP, in rev-vdW-DF2, with spin, 2 runs (28 to 48 atoms): 555 to 805 s each on 16 vCPUs (AMD EPYC).", "rev-vdW-DF2 relaxation in VASP, with the learned potential PET-MAD-S choosing the steps, 3 runs (52 atoms): 1,078 to 4,768 s each on 32 vCPUs (AMD EPYC).", "single points in VASP, in rev-vdW-DF2, optB88-vdW, BEEF-vdW, 2 runs (52 atoms): 1,592 to 1,721 s each on 32 vCPUs (AMD EPYC).", "single points in VASP, in rev-vdW-DF2, with spin (52 atoms): 492 s on 32 vCPUs (AMD EPYC).", "search over packings with the learned potential PET-MAD-S and D3 (28 atoms): 115 s on 16 vCPUs (Intel Xeon)."]}